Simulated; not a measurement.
{"material": "perovskite YAlO₃, stress-free", "wanted": "its energy against competing phases", "series": ["perovskite AAlO₃, stress-free: A changes", "perovskite YMO₃, stress-free: M changes"], "method": "Plane-wave PAW DFT in VASP 6.6.1 (a patched build, r10), at 0 K and without spin, in a neutral periodic cell, Y₄Al₄O₁₂. It has a cutoff of 600 eV, mostly the GW potentials, a correction for Pulay stress, and 16 k-points, moved a quarter of a step off Γ. The learned potential PET-MAD searched for distortions from 34 shaken starts, and PBEsol relaxed its lowest minimum. Each functional relaxed the atoms and the lattice itself, and went on downhill wherever a vibration at Γ was unstable, alone or with a strain, whose stiffness was taken from the learned potential. So only distortions with this cell's period were tried. Each other phase has its own search and relaxations, in a cell and on a k-mesh of its own. The ilmenite-type and 4H hexagonal cells had no test of their vibrations in DFT. HSE06's energies are for the r²SCAN+rVV10 structures, as PBEsol's on a fine k-mesh plus the hybrid's change from it on a coarse one.", "definitions": "A formula unit is that of the undoped host, YAlO₃, with its share of any added or missing atoms. Energies have no zero-point or thermal part, and no surfaces. A cell's framework is the bonds of the cations on Al's sites, up to 1.3 times each one's mean length. The cell counts as its phase while it keeps most of the ideal framework's bonds, gains few others, and keeps roughly its shape, so it may be tilted, distorted, or rebuilt around a dopant. Coordinations are Hoppe's effective ones.", "known_errors": ["These energies have no check against measurements for such oxides.", "In four cases, finer k-meshes moved these energies by up to 1.5 meV per formula unit (6% of that difference), and HSE06's by up to 4 meV (1% of that one).", "The learned potential slightly favours polar forms. Of the first 135 cells that were searched again from another seed, two ended lower, by 1 and 4 meV per formula unit. "], "the ilmenite-type phase's energy over the perovskite one's, in meV per formula unit": {"r²SCAN+rVV10": 1008.9, "PBEsol": 888.7, "LDA": 981.7, "HSE06": 886.6, "methods_agree_on_the_sign": "yes"}, "the 4H hexagonal phase's energy over the perovskite one's, in meV per formula unit": {"r²SCAN+rVV10": 578.9, "PBEsol": 534.9, "LDA": 605.8, "HSE06": 500.0, "methods_agree_on_the_sign": "yes"}, "each_phase_in_r²SCAN+rVV10": {"perovskite": {"space_group": "Pnma", "a_b_c_A": [3.705, 3.705, 3.681], "volume_per_formula_unit_A3": 50.53, "mean_bond_A_and_coordination": {"Y": [2.368, 7.5], "Al": [1.902, 6.0]}, "framework's_bonds": {"ideal": 24, "lost": 0, "new": 0}, "largest_shift_from_an_ideal_site_A": 0.45, "HSE06_gap_eV": 7.38}, "ilmenite-type": {"space_group": "R-3", "a_b_c_A": [5.196, 5.196, 14.35], "volume_per_formula_unit_A3": 55.91, "mean_bond_A_and_coordination": {"Y": [2.247, 5.5], "Al": [1.94, 5.9]}, "framework's_bonds": {"ideal": 12, "lost": 0, "new": 0}, "largest_shift_from_an_ideal_site_A": 0.1, "HSE06_gap_eV": 6.57}, "4H hexagonal": {"space_group": "P31c", "a_b_c_A": [5.267, 5.267, 8.97], "volume_per_formula_unit_A3": 53.88, "mean_bond_A_and_coordination": {"Y": [2.303, 5.9], "Al": [1.897, 5.9]}, "framework's_bonds": {"ideal": 24, "lost": 0, "new": 0}, "largest_shift_from_an_ideal_site_A": 0.69, "HSE06_gap_eV": 6.9}}, "run_times": ["a search with the learned potential PET-MAD, 3 runs (10 to 20 atoms): 27 to 103 s each on 16 vCPUs (AMD EPYC).", "PBEsol permittivity and Born charges by perturbation theory in Quantum ESPRESSO (20 atoms): 605 s on 16 vCPUs (AMD EPYC).", "PBEsol forces on displaced atoms in Quantum ESPRESSO, 3 runs (20 atoms): 165 to 200 s each on 16 vCPUs (AMD EPYC)."]}